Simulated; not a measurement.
{"series": "Ti clusters on W(110)", "what_changes": "the number of atoms", "about": "These values are gathered from the members' own records, and the series may have further members that aren't given here. A pair of members is compared in the methods that have both. The methods disagree on it if two put it in opposite orders, each by more than any stated margin, and it's otherwise too close to tell if one is within that margin. Signs are counted likewise. A percentage is null where the mean size is within the margin. Agreement between methods doesn't show that they're right.", "quantities": [{"quantity": "binding of the last atom, against a lone adatom, in eV", "methods_and_checks": ["Slab DFT in our DFT code, on the lowest flat and heaped clusters that a search with learned potentials and DFT found. Each semilocal method relaxed those, and any hybrid's or VASP's values are single points. A positive binding is a gain. One that breaks or much stretches a bond of the slab counts as reacted, and is used only where no other was found, or where most clusters react. A cluster is heaped if an atom sits on top of others, or stands over 1.2 Å above one and clearly further from the slab, so an upright one counts. Any other is called flat, and can be tilted, puckered or even three-dimensional. Either may be a saddle. This method missed our own marks against measurements. In r²SCAN+rVV10, dimers' binding on metals had a median error of 47% (0.09 eV; always guessing the measured median gives 34%), too strong in 6 of 14, with the right sign in 10 of 11 changes over 0.1 eV. Lone atoms' binding, nearly all on metals, had a median error of 26% (0.53 eV; always guessing the measured median gives 15%), too strong in 21 of 26, with the right sign in 48 of 62 changes over 0.1 eV. Whether the flat cluster of six is the lower gave the observed wetting in 50 of 59 pairs, and wrongly said 'wets' in 9 and 'does not wet' in 0, while guessing that metals alone are wetted gets 50. No nitride, silica or passivated face was among these. The search can miss a form's lowest cluster, and the slab, its mesh or a sheet's cell can be too small. A search of twice the effort from another seed, on 25 random pairs whose surface mostly stays intact, ended over 0.1 eV lower for 8 of 129 structures and as much higher for 1 (by at most 1.2 eV, or 11% of that one's binding against free atoms). It found 6 forms that the first hadn't, and missed 3. With a denser mesh (and a metal one layer thicker) or a wider sheet, the binding per atom of 12 clusters of four against free atoms moved by at most 0.09 eV (2%). Heaped less flat moved by at most 0.11 eV (10% of its mean size), but for one case whose new search missed the lowest heap, by 2.0 eV."], "members": [{"member": "2 atoms", "r²SCAN+rVV10": 0.03, "RPBE": 0.2, "PBEsol": 0.32}, {"member": "3 atoms", "r²SCAN+rVV10": 0.3, "RPBE": 0.37, "PBEsol": 0.49}, {"member": "4 atoms", "r²SCAN+rVV10": 0.31, "RPBE": 0.43, "PBEsol": 0.59}, {"member": "5 atoms", "r²SCAN+rVV10": 0.25, "RPBE": 0.31, "PBEsol": 0.41}, {"member": "6 atoms", "r²SCAN+rVV10": 0.35, "RPBE": 0.4, "PBEsol": 0.51}], "agreement": {"margin": 0.05, "all methods": {"on_each_member's_sign": {"agree": 4, "disagree": 0, "too_close_to_tell": 1}, "on_each_pair's_order": {"agree": 6, "disagree": 0, "too_close_to_tell": 4}}, "RPBE against r²SCAN+rVV10": {"on_each_member's_sign": {"agree": 4, "disagree": 0, "too_close_to_tell": 1}, "on_each_pair's_order": {"agree": 6, "disagree": 0, "too_close_to_tell": 4}, "mean_difference": 0.094, "mean_absolute_difference_as_percent_of_the_mean_size": 37.9, "mean_absolute_difference_in_changes_between_members_as_percent_of_their_mean_size": 42.9}, "PBEsol against r²SCAN+rVV10": {"on_each_member's_sign": {"agree": 4, "disagree": 0, "too_close_to_tell": 1}, "on_each_pair's_order": {"agree": 6, "disagree": 0, "too_close_to_tell": 4}, "mean_difference": 0.216, "mean_absolute_difference_as_percent_of_the_mean_size": 87.1, "mean_absolute_difference_in_changes_between_members_as_percent_of_their_mean_size": 54.3}}}, {"quantity": "energy per atom over the bulk metal, in eV", "methods_and_checks": ["Slab DFT in our DFT code, on the lowest flat and heaped clusters that a search with learned potentials and DFT found. Each semilocal method relaxed those, and any hybrid's or VASP's values are single points. A positive binding is a gain. One that breaks or much stretches a bond of the slab counts as reacted, and is used only where no other was found, or where most clusters react. A cluster is heaped if an atom sits on top of others, or stands over 1.2 Å above one and clearly further from the slab, so an upright one counts. Any other is called flat, and can be tilted, puckered or even three-dimensional. Either may be a saddle. This method missed our own marks against measurements. In r²SCAN+rVV10, dimers' binding on metals had a median error of 47% (0.09 eV; always guessing the measured median gives 34%), too strong in 6 of 14, with the right sign in 10 of 11 changes over 0.1 eV. Lone atoms' binding, nearly all on metals, had a median error of 26% (0.53 eV; always guessing the measured median gives 15%), too strong in 21 of 26, with the right sign in 48 of 62 changes over 0.1 eV. Whether the flat cluster of six is the lower gave the observed wetting in 50 of 59 pairs, and wrongly said 'wets' in 9 and 'does not wet' in 0, while guessing that metals alone are wetted gets 50. No nitride, silica or passivated face was among these. The search can miss a form's lowest cluster, and the slab, its mesh or a sheet's cell can be too small. A search of twice the effort from another seed, on 25 random pairs whose surface mostly stays intact, ended over 0.1 eV lower for 8 of 129 structures and as much higher for 1 (by at most 1.2 eV, or 11% of that one's binding against free atoms). It found 6 forms that the first hadn't, and missed 3. With a denser mesh (and a metal one layer thicker) or a wider sheet, the binding per atom of 12 clusters of four against free atoms moved by at most 0.09 eV (2%). Heaped less flat moved by at most 0.11 eV (10% of its mean size), but for one case whose new search missed the lowest heap, by 2.0 eV."], "members": [{"member": "2 atoms", "r²SCAN+rVV10": -0.28, "RPBE": -0.21, "PBEsol": -0.18}, {"member": "3 atoms", "r²SCAN+rVV10": -0.38, "RPBE": -0.3, "PBEsol": -0.29}, {"member": "4 atoms", "r²SCAN+rVV10": -0.43, "RPBE": -0.36, "PBEsol": -0.37}, {"member": "5 atoms", "r²SCAN+rVV10": -0.45, "RPBE": -0.37, "PBEsol": -0.39}, {"member": "6 atoms", "r²SCAN+rVV10": -0.47, "RPBE": -0.39, "PBEsol": -0.41}], "agreement": {"margin": 0.04, "all methods": {"on_each_member's_sign": {"agree": 5, "disagree": 0}, "on_each_pair's_order": {"agree": 7, "disagree": 0, "too_close_to_tell": 3}}, "RPBE against r²SCAN+rVV10": {"on_each_member's_sign": {"agree": 5, "disagree": 0}, "on_each_pair's_order": {"agree": 7, "disagree": 0, "too_close_to_tell": 3}, "mean_difference": 0.076, "mean_absolute_difference_as_percent_of_the_mean_size": 18.9, "mean_absolute_difference_in_changes_between_members_as_percent_of_their_mean_size": 6.7}, "PBEsol against r²SCAN+rVV10": {"on_each_member's_sign": {"agree": 5, "disagree": 0}, "on_each_pair's_order": {"agree": 7, "disagree": 0, "too_close_to_tell": 3}, "mean_difference": 0.074, "mean_absolute_difference_as_percent_of_the_mean_size": 18.4, "mean_absolute_difference_in_changes_between_members_as_percent_of_their_mean_size": 24.4}}}, {"quantity": "heaped less flat, for the whole cluster (positive if flat is lower), in eV", "methods_and_checks": ["Slab DFT in our DFT code, on the lowest flat and heaped clusters that a search with learned potentials and DFT found. Each semilocal method relaxed those, and any hybrid's or VASP's values are single points. A positive binding is a gain. One that breaks or much stretches a bond of the slab counts as reacted, and is used only where no other was found, or where most clusters react. A cluster is heaped if an atom sits on top of others, or stands over 1.2 Å above one and clearly further from the slab, so an upright one counts. Any other is called flat, and can be tilted, puckered or even three-dimensional. Either may be a saddle. This method missed our own marks against measurements. In r²SCAN+rVV10, dimers' binding on metals had a median error of 47% (0.09 eV; always guessing the measured median gives 34%), too strong in 6 of 14, with the right sign in 10 of 11 changes over 0.1 eV. Lone atoms' binding, nearly all on metals, had a median error of 26% (0.53 eV; always guessing the measured median gives 15%), too strong in 21 of 26, with the right sign in 48 of 62 changes over 0.1 eV. Whether the flat cluster of six is the lower gave the observed wetting in 50 of 59 pairs, and wrongly said 'wets' in 9 and 'does not wet' in 0, while guessing that metals alone are wetted gets 50. No nitride, silica or passivated face was among these. The search can miss a form's lowest cluster, and the slab, its mesh or a sheet's cell can be too small. A search of twice the effort from another seed, on 25 random pairs whose surface mostly stays intact, ended over 0.1 eV lower for 8 of 129 structures and as much higher for 1 (by at most 1.2 eV, or 11% of that one's binding against free atoms). It found 6 forms that the first hadn't, and missed 3. With a denser mesh (and a metal one layer thicker) or a wider sheet, the binding per atom of 12 clusters of four against free atoms moved by at most 0.09 eV (2%). Heaped less flat moved by at most 0.11 eV (10% of its mean size), but for one case whose new search missed the lowest heap, by 2.0 eV."], "members": [{"member": "5 atoms", "r²SCAN+rVV10": 2.11, "RPBE": 1.92, "PBEsol": 1.97}, {"member": "6 atoms", "r²SCAN+rVV10": 2.23, "RPBE": 2.08, "PBEsol": 2.12}], "agreement": {"margin": 0.05, "all methods": {"on_each_member's_sign": {"agree": 2, "disagree": 0}, "on_each_pair's_order": {"agree": 1, "disagree": 0}}, "RPBE against r²SCAN+rVV10": {"on_each_member's_sign": {"agree": 2, "disagree": 0}, "on_each_pair's_order": {"agree": 1, "disagree": 0}, "mean_difference": -0.17, "mean_absolute_difference_as_percent_of_the_mean_size": 7.8, "mean_absolute_difference_in_changes_between_members_as_percent_of_their_mean_size": 33.3}, "PBEsol against r²SCAN+rVV10": {"on_each_member's_sign": {"agree": 2, "disagree": 0}, "on_each_pair's_order": {"agree": 1, "disagree": 0}, "mean_difference": -0.125, "mean_absolute_difference_as_percent_of_the_mean_size": 5.8, "mean_absolute_difference_in_changes_between_members_as_percent_of_their_mean_size": 25.0}}}]}